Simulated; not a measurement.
{"series": "Wet etching by HF₂⁻, with 4 further water molecules: Si–OSiH₃, with OH or CH₃ on the centre", "what_changes": "the number of CH₃ groups on the centre", "about": "These values are gathered from the members' own records, and the series may have further members that aren't given here. A pair of members is compared in the methods that have both. The methods disagree on it if two put it in opposite orders, each by more than any stated margin, and it's otherwise too close to tell if one is within that margin. Signs are counted likewise. A percentage is null where the mean size is within the margin. Agreement between methods doesn't show that they're right.", "quantities": [{"quantity": "the free-energy barrier at 25 °C, in kJ/mol, as the largest rise from the separate reactants, their complex or an intermediate", "methods_and_checks": ["Each cluster is a free molecule, whose name gives the bond that breaks after a dash, or as atoms 1 and 2 of its SMILES, and one step's rate isn't a film's etch rate. The functionals' values are def2-TZVPD single points by PySCF 2.15.1, in SMD water unless another continuum is named, on B3LYP-D4's structures, which a learned potential proposed, and with B3LYP-D4's vibrations. Any CCSD(T) is Psi4 1.11's DLPNO, with MP2's correction to the basis limit and ωB97M-V's solvation. The separate reactants are the cluster alone, and the etchant with its waters, each at 1 mol/L but for water, which is pure. Every method's barrier is along the path whose top is the lowest found by ωB97M-V, though it may start from a minimum beside that path, and every method's highest free energy is on that same path, which needn't be the lowest by the other methods. These calculations missed their check against measurements. ωB97M-V's barriers are 13 kJ/mol (17%) off on average for molecules in water, and order 49 of 53 clearly different pairs rightly, but its differences are about as far off as the measured ones are large. Against films' etch rates it's 27 kJ/mol (30%) off for Si, Ge and their compounds, and 44 (54%) too low for metals' oxides. It orders only 24 of 35 clear pairs of films rightly, and wrongly makes nitride faster than silica in dilute HF, and Ge slower than Si in H₂O₂."], "members": [{"member": "Si(OH)₃–OSiH₃", "note": "Associative.", "ωB97M-V": 59.3, "PBE0-D3(BJ)": 58.6, "r²SCAN-D4": 48.7, "LC-ωPBE-D3(BJ)": 66.3, "ωB97M-V in C-PCM": 59.2}, {"member": "Si(CH₃)(OH)₂–OSiH₃", "note": "Associative.", "ωB97M-V": 65.4, "PBE0-D3(BJ)": 62.9, "r²SCAN-D4": 52.4, "LC-ωPBE-D3(BJ)": 69.2, "ωB97M-V in C-PCM": 60.5}], "agreement": {"margin": 4.0, "all methods": {"on_each_member's_sign": {"agree": 2, "disagree": 0}, "on_each_pair's_order": {"agree": 0, "disagree": 0, "too_close_to_tell": 1}}, "PBE0-D3(BJ) against ωB97M-V": {"on_each_member's_sign": {"agree": 2, "disagree": 0}, "on_each_pair's_order": {"agree": 1, "disagree": 0}, "mean_difference": -1.6, "mean_absolute_difference_as_percent_of_the_mean_size": 2.6, "mean_absolute_difference_in_changes_between_members_as_percent_of_their_mean_size": 29.5}, "r²SCAN-D4 against ωB97M-V": {"on_each_member's_sign": {"agree": 2, "disagree": 0}, "on_each_pair's_order": {"agree": 0, "disagree": 0, "too_close_to_tell": 1}, "mean_difference": -11.8, "mean_absolute_difference_as_percent_of_the_mean_size": 18.9, "mean_absolute_difference_in_changes_between_members_as_percent_of_their_mean_size": 39.3}, "LC-ωPBE-D3(BJ) against ωB97M-V": {"on_each_member's_sign": {"agree": 2, "disagree": 0}, "on_each_pair's_order": {"agree": 0, "disagree": 0, "too_close_to_tell": 1}, "mean_difference": 5.4, "mean_absolute_difference_as_percent_of_the_mean_size": 8.7, "mean_absolute_difference_in_changes_between_members_as_percent_of_their_mean_size": 52.5}, "ωB97M-V in C-PCM against ωB97M-V": {"on_each_member's_sign": {"agree": 2, "disagree": 0}, "on_each_pair's_order": {"agree": 0, "disagree": 0, "too_close_to_tell": 1}, "mean_difference": -2.5, "mean_absolute_difference_as_percent_of_the_mean_size": 4.0, "mean_absolute_difference_in_changes_between_members_as_percent_of_their_mean_size": 78.7}}}, {"quantity": "the path's highest free energy above the separate reactants at 25 °C, in kJ/mol", "methods_and_checks": ["Each cluster is a free molecule, whose name gives the bond that breaks after a dash, or as atoms 1 and 2 of its SMILES, and one step's rate isn't a film's etch rate. The functionals' values are def2-TZVPD single points by PySCF 2.15.1, in SMD water unless another continuum is named, on B3LYP-D4's structures, which a learned potential proposed, and with B3LYP-D4's vibrations. Any CCSD(T) is Psi4 1.11's DLPNO, with MP2's correction to the basis limit and ωB97M-V's solvation. The separate reactants are the cluster alone, and the etchant with its waters, each at 1 mol/L but for water, which is pure. Every method's barrier is along the path whose top is the lowest found by ωB97M-V, though it may start from a minimum beside that path, and every method's highest free energy is on that same path, which needn't be the lowest by the other methods. These calculations missed their check against measurements. ωB97M-V's barriers are 13 kJ/mol (17%) off on average for molecules in water, and order 49 of 53 clearly different pairs rightly, but its differences are about as far off as the measured ones are large. Against films' etch rates it's 27 kJ/mol (30%) off for Si, Ge and their compounds, and 44 (54%) too low for metals' oxides. It orders only 24 of 35 clear pairs of films rightly, and wrongly makes nitride faster than silica in dilute HF, and Ge slower than Si in H₂O₂."], "members": [{"member": "Si(OH)₃–OSiH₃", "ωB97M-V": 59.3, "PBE0-D3(BJ)": 58.6, "r²SCAN-D4": 48.7, "LC-ωPBE-D3(BJ)": 66.3, "ωB97M-V in C-PCM": 59.2}, {"member": "Si(CH₃)(OH)₂–OSiH₃", "ωB97M-V": 65.4, "PBE0-D3(BJ)": 62.9, "r²SCAN-D4": 52.4, "LC-ωPBE-D3(BJ)": 69.2, "ωB97M-V in C-PCM": 60.5}], "agreement": {"margin": 4.0, "all methods": {"on_each_member's_sign": {"agree": 2, "disagree": 0}, "on_each_pair's_order": {"agree": 0, "disagree": 0, "too_close_to_tell": 1}}, "PBE0-D3(BJ) against ωB97M-V": {"on_each_member's_sign": {"agree": 2, "disagree": 0}, "on_each_pair's_order": {"agree": 1, "disagree": 0}, "mean_difference": -1.6, "mean_absolute_difference_as_percent_of_the_mean_size": 2.6, "mean_absolute_difference_in_changes_between_members_as_percent_of_their_mean_size": 29.5}, "r²SCAN-D4 against ωB97M-V": {"on_each_member's_sign": {"agree": 2, "disagree": 0}, "on_each_pair's_order": {"agree": 0, "disagree": 0, "too_close_to_tell": 1}, "mean_difference": -11.8, "mean_absolute_difference_as_percent_of_the_mean_size": 18.9, "mean_absolute_difference_in_changes_between_members_as_percent_of_their_mean_size": 39.3}, "LC-ωPBE-D3(BJ) against ωB97M-V": {"on_each_member's_sign": {"agree": 2, "disagree": 0}, "on_each_pair's_order": {"agree": 0, "disagree": 0, "too_close_to_tell": 1}, "mean_difference": 5.4, "mean_absolute_difference_as_percent_of_the_mean_size": 8.7, "mean_absolute_difference_in_changes_between_members_as_percent_of_their_mean_size": 52.5}, "ωB97M-V in C-PCM against ωB97M-V": {"on_each_member's_sign": {"agree": 2, "disagree": 0}, "on_each_pair's_order": {"agree": 0, "disagree": 0, "too_close_to_tell": 1}, "mean_difference": -2.5, "mean_absolute_difference_as_percent_of_the_mean_size": 4.0, "mean_absolute_difference_in_changes_between_members_as_percent_of_their_mean_size": 78.7}}}]}